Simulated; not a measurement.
{"reaction": "Pt(MeCp)(CH3)3 + SiH3N(CH3)2 → Pt(N(CH3)2)(MeCp)(CH3)2 + SiH3CH3", "what": "Exchange of ligands in the gas: CH3 on Pt changes places with N(CH3)2 on the Si of SiH3N(CH3)2.", "abbreviations": {"MeCp": "methylcyclopentadienyl, C6H7"}, "about": "One reaction of two uncharged molecules in the gas. The first is a precursor for atomic layer or chemical vapour deposition, a fragment of one or the product of its earlier exchanges, and the other a co-reactant, etchant, by-product or radical that it may meet. Such reactions run where doses overlap, and are only analogues of those on a surface. The reaction was listed by rule, so the same pair may react faster in another way, and its molecules may never have been made. Each is taken as a monomer, though some, such as BH3 and many of Al's, dimerise. Formulas show which atoms are joined, and no multiple bonds.", "method": {"program": "PySCF 2.15.1, in Gaussian basis sets with density fitting. Elements beyond Kr have scalar-relativistic core potentials, and lighter ones no relativity.", "search": "The learned potential OrbMol-v2 searched each molecule's shapes, conformers and spins. It sought the path from random guesses with the bonds half made, and by drawing the free molecules together, and followed each saddle down on both sides. Isomers of one complex are taken to interconvert freely.", "structures": "The lowest few forms of each molecule and the lowest path's saddles were relaxed in ωB97X-D3(BJ), in def2-TZVP with def2-SVP on C and H. So were that path's intermediates, and the reactants' complex and the deepest one where the potential binds them by over 34 kJ/mol, in one whole spin. That functional also gave the harmonic vibrations (by finite differences), the dipoles, the Mayer bond orders and the Hirshfeld charges, whose free atoms are spherical, spin-restricted Hartree–Fock ones.", "energies": "Single points on those structures in def2-TZVPD, with no counterpoise correction. ωB97M-V is the main method, and each molecule has the spin that is lowest in it. Open shells are unrestricted, and so is a singlet saddle, pair's complex or molecule with a partly filled d shell, where ωB97X-D3(BJ) finds that lower. Those states were tested for stability only in that functional, from which the others start. The d⁰ molecules of Cr, Ru and Os were tested too, unless a doubt says otherwise, but are taken as open shells only where all four functionals prefer that by 8 kJ/mol or more, since exact exchange favours it. Other singlet molecules are restricted and untested. r²SCAN has no exact exchange, and usually puts barriers too low. Spin–orbit coupling is left out, but for the levels of free O, OH and halogen atoms, which are from separate first-order PBE0 runs in our DFT code.", "thermal_terms": "Ideal gases at 1 bar, of rigid rotors with unscaled harmonic vibrations, each in one conformer. The entropy of modes under about 100 cm⁻¹ is damped by Grimme's formula. All the methods share these terms.", "rates": "Transition-state theory from the free reactants over each saddle, with Eckart's tunnelling. That is in series with their meeting, as hard spheres 5 Å across, and with the products' parting, by detailed balance with such a meeting (or for a single product, with its falling apart at kT/h). They're forward rates, in the limit of high pressure, with any complex in a steady state. An error of 10 kJ/mol changes one eightfold at 300 °C. The shared entropies' error can be tenfold too, and isn't in the spread."}, "known_errors": ["Against measurements on small molecules, ωB97M-V missed three of our five marks. Its reaction enthalpies are off by 7 kJ/mol on average (8%) in 27 cases with no transition metal, which passed, and by 20 (24%) in 14 with one, which missed. Its 16 rates of abstraction are off threefold on average, which passed. Its 12 other rates are off twentyfold, and their changes between like cases by 106%, which missed. The worst are its only two of transition metals: Ti(NMe2)4 with NH3 is ten million times too slow, for no known reason, and Fe(CO)4 with H2, which changes spin, 20,000 times too fast. Its 20 activation energies are off by 7 kJ/mol (42%), which missed. In that order CCSD(T), which lacks that Ti case, is off by 6%, 16%, elevenfold, eightfold and 21%. Four more cases have no calculated rate. Nearly all the rates are of silanes and germanes, and none is of Mo, W, Ru, Rh or Ir, nor of an exchange between centres, a silylation, an addition to an oxo or a transfer of O.", "In 47 random cases with a rate, most of them small, a separate search from other random starts gave one over ten times higher in 1 (2%), by 300,000 times, and over ten times lower in 2.", "DFT refines only the potential's lowest saddle for a stage, unless that fails. "], "molecules": {"Pt(MeCp)(CH3)3": {"spin": "singlet", "reacting_bonds": ["Pt–C 2.05 Å, order 0.95"], "charges_e": ["Pt +0.49"], "dipole_D": 1.75, "symmetry_number": 1}, "SiH3N(CH3)2": {"spin": "singlet", "reacting_bonds": ["Si–N 1.72 Å, order 1.11"], "charges_e": ["Si +0.34"], "dipole_D": 1.06, "symmetry_number": 1}, "Pt(N(CH3)2)(MeCp)(CH3)2": {"spin": "singlet", "reacting_bonds": ["Pt–N 2.03 Å, order 0.78"], "charges_e": ["Pt +0.53"], "dipole_D": 2.86, "symmetry_number": 1}, "SiH3CH3": {"spin": "singlet", "reacting_bonds": ["Si–C 1.87 Å, order 1.10"], "charges_e": ["Si +0.31"], "dipole_D": 0.83, "symmetry_number": 3}}, "reaction_enthalpy_at_298_K_kJ_mol": {"ωB97M-V": 71.3, "PW6B95-D3(BJ)": 69.4, "PBE0-D3(BJ)": 69.2, "r²SCAN-D4": 62.5, "range": "8.8 kJ/mol, 13% of their mean size", "signs": "agree"}, "of_which_zero_point_kJ_mol": -0.3, "reaction_entropy_at_298_K_J_mol_K": -40.5, "ωB97M-V_reaction_free_energy_at_1_bar_kJ_mol": {"100 °C": 85.8, "200 °C": 88.8, "300 °C": 91.5, "400 °C": 94.1}, "paths": [{"whole_spin": "singlet", "tries": 168, "path": "The lowest that one search found. A lower one may exist.", "another_search": "Those tries were in two searches, and the other's path is 1.1 powers of ten slower at 300 °C in ωB97M-V.", "stages": [{"saddle_between": "the reactants' complex and the products' complex, by descents on the potential, whose saddle is like this one", "imaginary_mode_cm-1": "123i", "enthalpy_over_the_free_reactants_at_298_K_kJ_mol": {"ωB97M-V": 178.6, "PW6B95-D3(BJ)": 175.5, "PBE0-D3(BJ)": 166.3, "r²SCAN-D4": 164.1, "range": "14.5 kJ/mol, 8% of their mean size", "signs": "agree"}, "of_which_zero_point_kJ_mol": 9.0, "entropy_at_298_K_J_mol_K": -231.5, "parting": ["Pt–C 2.25 Å, order 0.43", "Si–N 1.94 Å, order 0.64"], "forming": ["Pt–N 2.13 Å, order 0.37", "Si–C 2.15 Å, order 0.69"], "other_bonds_between_the_two": ["Pt–Si 2.74 Å, order 0.19"], "charge_on_the_first_reactants_atoms_e": 0.17, "structure_Å": "Pt 0.00 0.00 0.00; C -0.24 -1.92 -0.62; H -1.03 -2.31 0.04; H -0.56 -1.96 -1.66; H 0.68 -2.50 -0.49; C -1.14 1.24 1.48; H -0.17 1.77 1.39; H -1.86 2.08 1.44; H -1.20 0.80 2.48; C 1.45 -0.12 -1.42; H 1.89 0.89 -1.42; H 2.24 -0.85 -1.19; H 1.04 -0.34 -2.42; C -0.25 -2.05 2.94; H -1.22 -1.80 2.46; H 0.09 -3.00 2.51; H -0.45 -2.20 4.01; C 0.75 -0.96 2.72; C 1.39 -0.67 1.40; H 1.91 -1.54 0.97; C 2.30 0.49 1.68; H 2.97 0.94 0.95; C 2.15 0.86 2.98; H 2.66 1.69 3.47; C 1.19 -0.04 3.62; H 0.88 0.02 4.67; C -1.86 0.25 -2.51; H -2.14 -0.80 -2.37; H -2.74 0.77 -2.94; H -1.04 0.31 -3.24; N -1.49 0.87 -1.24; C -1.22 2.29 -1.46; H -0.94 2.79 -0.53; H -2.12 2.79 -1.86; H -0.39 2.42 -2.18; Si -2.69 0.44 0.22; H -3.28 0.08 1.57; H -3.67 1.52 -0.17; H -2.97 -0.87 -0.43"}]}], "rates": {"°C": [100, 200, 300, 400], "log10_rate_constant_cm3_per_molecule_and_s": {"ωB97M-V": [-43.4, -37.9, -34.3, -31.7], "PW6B95-D3(BJ)": [-43.0, -37.6, -34.0, -31.4], "PBE0-D3(BJ)": [-41.7, -36.5, -33.1, -30.7], "r²SCAN-D4": [-41.4, -36.3, -32.9, -30.5], "range": [2.0, 1.6, 1.4, 1.2]}, "ωB97M-V_log10_chance_per_collision": [-33.9, -28.4, -24.8, -22.2], "ωB97M-V_limited_at_300_°C_by": "a saddle", "ωB97M-V_tunnelling_factor_at_the_highest_saddle": [1.0, 1.0, 1.0, 1.0]}, "run_times": ["search over shapes, conformers and spins, with the learned potential OrbMol-v2, 2 runs (26 to 31 atoms): 144 to 296 s each on 16 vCPUs (AMD EPYC).", "ωB97X-D3(BJ) relaxations and vibrations, and single points in four functionals, in PySCF (26 atoms): 2,424 s on 8 vCPUs (Intel Xeon).", "search over shapes, conformers and spins, with the learned potential OrbMol-v2, 2 runs (8 to 13 atoms): 14 to 20 s each on 4 vCPUs (AMD EPYC, Intel Xeon).", "ωB97X-D3(BJ) relaxations and vibrations, and single points in four functionals, in PySCF, 2 runs (8 to 13 atoms): 72 to 245 s each on 4 vCPUs (AMD EPYC).", "ωB97X-D3(BJ) relaxations and vibrations, and single points in four functionals, in PySCF (31 atoms): 3,138 s on 16 vCPUs (AMD EPYC).", "search for a reaction's path, with the learned potential OrbMol-v2, 2 runs (39 atoms): 2,627 to 3,436 s each on 16 vCPUs (AMD EPYC).", "ωB97X-D3(BJ) saddle search and vibrations, and single points in four functionals, in PySCF, 2 runs (39 atoms): 6,417 to 7,331 s each on 16 vCPUs (AMD EPYC)."]}